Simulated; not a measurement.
{"series": "Adsorption of H2Se on bare oxides", "what_changes": "the oxide", "about": "These values are gathered from the members' own records, and the series may have further members that aren't given here. A pair of members is compared in the methods that have both. The methods disagree on it if two put it in opposite orders, each by more than any stated margin, and it's otherwise too close to tell if one is within that margin. Signs are counted likewise. A percentage is null where the mean size is within the margin. Agreement between methods doesn't show that they're right.", "quantities": [{"quantity": "adsorption energy, in eV", "methods_and_checks": ["Plane-wave PAW DFT, with one adsorbate in a periodic slab's cell. A learned potential proposed the poses, r²SCAN+rVV10 relaxed the best, and the other functionals took its lowest structure, which they relaxed again on metals and left as it was elsewhere, so another form may be lower in them. Each value is for the lowest structure found in which the adsorbate stays whole, counted from the clean slab and the free adsorbate, and is negative for binding. A member that reacted in every start, or in effect in its lowest structure, is missing. Reactions weren't searched for and no barrier was calculated, so a member with no remark on a lower product may be only metastable too. Members can also differ in their cell, as each one's coverage shows, and unlike surfaces in their slab's thickness and in how fully they're ended."], "members": [{"member": "bare α-Al₂O₃(0001)", "note": "0.7 per nm²; Se bonded to the surface's Al at 2.56 Å; the search also met a lower product of a reaction, at -1.68 eV in r²SCAN+rVV10; its class is unchecked against measurements", "r²SCAN+rVV10": -0.96, "rev-vdW-DF2": -0.89, "RPBE-D3": -0.92, "HSE06-D3": -1.07, "ωB97M-V": -0.87}, {"member": "bare anatase TiO₂(101)", "note": "0.9 per nm²; Se bonded to the surface's Ti at 2.90 Å; its class is unchecked against measurements", "r²SCAN+rVV10": -0.71, "rev-vdW-DF2": -0.62, "RPBE-D3": -0.59, "HSE06-D3": -0.8, "ωB97M-V": -0.68}, {"member": "bare monoclinic ZrO₂(-111)", "note": "0.8 per nm²; Se bonded to the surface's Zr at 3.12 Å; the search also met a lower product of a reaction, at -1.66 eV in r²SCAN+rVV10; its class is unchecked against measurements", "r²SCAN+rVV10": -0.67, "rev-vdW-DF2": -0.57, "RPBE-D3": -0.51, "HSE06-D3": -0.75, "ωB97M-V": -0.64}, {"member": "bare monoclinic HfO₂(-111)", "note": "0.8 per nm²; Se bonded to the surface's Hf at 3.08 Å; the search also met a lower product of a reaction, at -1.97 eV in r²SCAN+rVV10; its class is unchecked against measurements", "r²SCAN+rVV10": -0.7, "rev-vdW-DF2": -0.59, "RPBE-D3": -0.53, "HSE06-D3": -0.76, "ωB97M-V": -0.67}], "agreement": {"margin": 0.05, "all methods": {"on_each_member's_sign": {"agree": 4, "disagree": 0}, "on_each_pair's_order": {"agree": 3, "disagree": 0, "too_close_to_tell": 3}}, "rev-vdW-DF2 against r²SCAN+rVV10": {"on_each_member's_sign": {"agree": 4, "disagree": 0}, "on_each_pair's_order": {"agree": 3, "disagree": 0, "too_close_to_tell": 3}, "mean_difference": 0.0925, "mean_absolute_difference_as_percent_of_the_mean_size": 12.2, "mean_absolute_difference_in_changes_between_members_as_percent_of_their_mean_size": 14.8}, "RPBE-D3 against r²SCAN+rVV10": {"on_each_member's_sign": {"agree": 4, "disagree": 0}, "on_each_pair's_order": {"agree": 3, "disagree": 0, "too_close_to_tell": 3}, "mean_difference": 0.122, "mean_absolute_difference_as_percent_of_the_mean_size": 16.1, "mean_absolute_difference_in_changes_between_members_as_percent_of_their_mean_size": 48.9}, "HSE06-D3 against r²SCAN+rVV10": {"on_each_member's_sign": {"agree": 4, "disagree": 0}, "on_each_pair's_order": {"agree": 3, "disagree": 0, "too_close_to_tell": 3}, "mean_difference": -0.085, "mean_absolute_difference_as_percent_of_the_mean_size": 11.2, "mean_absolute_difference_in_changes_between_members_as_percent_of_their_mean_size": 18.2}, "ωB97M-V against r²SCAN+rVV10": {"on_each_member's_sign": {"agree": 4, "disagree": 0}, "on_each_pair's_order": {"agree": 3, "disagree": 0, "too_close_to_tell": 3}, "mean_difference": 0.045, "mean_absolute_difference_as_percent_of_the_mean_size": 5.9, "mean_absolute_difference_in_changes_between_members_as_percent_of_their_mean_size": 20.5}}}]}